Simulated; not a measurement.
{"film": "amorphous In–Ga–Zn oxide (In:Ga:Zn = 4:1:1)", "defect": "one H in an oxygen vacancy", "series": "Single H atoms in oxygen vacancies in amorphous In–Ga–Zn oxide (In:Ga:Zn = 4:1:1), from site to site", "method": "Plane-wave PAW DFT in our DFT code, at the one k-point (¼, ¼, ¼) and at the film's own fixed lattice. r²SCAN found the structures, with the middle of a smooth cutoff at 330 eV in the searches and then at 540 eV. HSE06, DD-PBE0 and HISS are single points at those structures, at 510 eV. DD-PBE0 has 1/ε∞ = 0.257 of exact exchange, by the film's calculated ε∞, and HISS is a double range-separated hybrid. An even number of electrons was relaxed without spin, and then tested for a lower magnetic state in r²SCAN, but in the hybrids only at saddles with a narrow gap. \"HSE06, relaxed\" is no single point, but has each structure converged again in HSE06. At each charge DFT relaxed starting structures about the site, and for a full shell that stayed there a learned potential proposed more. The lowest form at the site was taken, which needn't be the lowest in the cell. Where hops were searched, it then settled, step by step, into any lower minimum that it reaches with its electrons kept, either over less than 0.2 eV or, if that minimum is no hop away, by a way no higher than its lowest hop. Values are for the settled form unless they say otherwise. Only forms with the H on metal were searched, and a hydroxyl beside trapped electrons may lie lower. Further electrons count as the defect's if a metal within 4.2 Å of the H has a good share of them, so their trap may be a new bond beside it. Some starts at −1 moved metals or an O by 1 to 3 Å to make room for one, and how fast such a form arises is unknown. The learned potential followed up only the first round of those starts, and only where that gave a new or lower form. A hop moves an O or H by over 1.5 Å to another site, or changes what an H is bonded to. It keeps any trapped electrons at every minimum and saddle on its way, and in r²SCAN has a barrier back of at least 0.15 eV. Its barrier is r²SCAN's highest saddle over the start, with no zero-point energy or correction for images. Where it has several, those within 0.1 eV of that one were tested too, and some lower ones, as where its prefactor is large. Its rate adds the waiting time over any of them that lengthens the wait by a quarter or more in some method. An untested one may still be the slowest. A rate is along that one way, and counts no time in any minimum but the start. A hop's end may fall further. A single hop may be undone, so these aren't the activation energies of diffusion. Climbing-image nudged elastic bands (NEBs) ran towards the likeliest neighbouring minima. A saddle was sought at each hump, and any that converged was relaxed down both sides, until saddles, or NEBs with no hump, joined the two ends, or a few rounds had run. The lowest hops found are given, with each sort of end in turn. Rates are from harmonic transition-state theory with quantum modes and no thermal expansion, times Skodje and Truhlar's tunnelling factor for a parabolic barrier. A prefactor is one saddle's rate divided by exp(−barrier/kT), so it includes the zero-point energy, which the barrier leaves out. Every method's rate has r²SCAN's prefactor, in which any other mode within 15 cm⁻¹ of zero counts as 15. The modes are the whole cell's, at the lower cutoff. Structures and charges are r²SCAN's. In, Ga and Zn count as bonded to O within 2.65, 2.35 and 2.5 Å, and to H within 2.45, 2.2 and 2.25. A bond to O is broken or made if it passes that by 0.15 Å on both sides. Coordinates are in Å from the O, the vacant site, the H or the middle of two H.", "film's_making": "The film is modelled by 7 cubic, periodic and stoichiometric cells of 174 atoms, with no surface and no hydrogen of their own. A learned potential cooled each from a melt, at 10 K/ps from 1,900 to 700 K, at no pressure. 1 more of this film's cells was dropped for beginning to crystallise. r²SCAN relaxed the cells to zero pressure, though a cube keeps a shear stress of about 1 GPa, and aged them: it put a vacancy (neutral, and +2) or a proton at each O, or a hydride beside each metal atom, relaxed, undid that and relaxed again, and kept any form that was over 0.04 eV lower with no O–O or metal–metal bond. A wider search can still find lower ones. A sputtered or ALD film isn't made so, and its structure may differ.", "known_errors": "At 34 sites r²SCAN's search was repeated with twice the effort and another seed. Of their 50 lowest barriers, 37 stayed within 0.05 eV. The rest moved by a median of 24%, and three several-fold, mostly as the defect began in another form. At the full cutoff and with opposite finite differences, 12 hops' r²SCAN prefactors moved by 0.08 of a decade (root mean square; 20%), but the harmonic approximation itself wasn't tested. Converged again in cells eight times as large, in r²SCAN at the lower cutoff, 61 barriers moved by 0.10 eV (root mean square; 12% of their mean), and most where the defect rearranges the film widely. Nine more had saddles whose filled level lay over r²SCAN's conduction edge or within 0.3 eV of it, and at least four of those ionised. Even with their electrons kept at the defect, the nine fell by 25% on average (17% in HSE06 at those structures), and two by over 75%. At the same structures, 31 r²SCAN barriers differed in VASP by 0.05 eV (root mean square; 6%). Against the RPA at the same structures, 36 barriers of defects with H were on average 12% lower in r²SCAN, and 7 to 8% in HSE06 and DD-PBE0, while HISS's scattered by 12%. For 24 of bare vacancies, the root mean square difference was 5% in HSE06 and DD-PBE0, 10% in r²SCAN and 14% in HISS.", "lab_check": "We found no measured barrier or rate that is known to be this defect's, so these values are unchecked. Models of films' anneals and transistors' drift that were built on like calculations have missed their tests against measurements.", "cell": {"atoms": "In48 Ga12 Zn12 O102", "side_Å": 13.23, "film's_density_g/cm³": 6.37}, "site": "cell 2, site 171 (In3Ga), an O that was chosen at random, apart from its cell's others", "charges": [{"charge": "+1", "start": {"vacant_O_site_in_the_perfect_film": {"its_metals_(and_how_many_O_each_has)": "Ga at 2.07 Å (5 O), In at 2.18 Å (6 O), In at 2.19 Å (6 O), In at 2.20 Å (6 O)", "Bader_charge_e": -1.31, "electron's_potential_energy_over_the_mean_at_O_eV": 0.27}, "hydrogen_is": "H on metal", "hydrogen": [{"nearest_O_Å": 2.467, "its_metals": "In at 2.02 Å (5 O), In at 2.14 Å (5 O), In at 2.30 Å (5 O)", "Bader_charge_e": -0.51}]}, "search": "36 relaxations at neighbouring places, 10 NEBs and 15 saddles", "ionising": "It can give electrons to the conduction band, as it becomes a hydroxyl. In r²SCAN the lowest such way found has its top 0.94 eV over the start. That is only an upper bound, and has no rate, since the band lies well over its true edge at this k-point. That way is lower than any hop that was found at this charge, so in r²SCAN it would probably ionise first.", "hops": [{"hop": "H moves among the metals", "saddles_on_the_way": 1, "H_moves_Å": [3.37], "film's_change": {"furthest_move": "O by 0.70 Å", "move_over_0.5_Å": "1 O and 1 In", "bonds_broken": "1 In–O", "bonds_made": "1 In–O"}, "saddle": {"its_unstable_mode_moves_most": "H", "hydrogen": [{"nearest_O_Å": 2.299, "its_metals": "In at 1.76 Å (4 O)", "Bader_charge_e": -0.39}], "atoms_within_3.5_Å_of_the_moving_H_xyz": "H 0.00 0.00 0.00; In -1.37 -0.36 1.05; O 0.03 0.60 -2.22; Ga 0.24 -1.27 -2.12; O 0.37 -1.55 1.96; O 2.39 0.77 0.33; Ga -1.12 1.84 -1.36; In 2.17 -1.20 0.81; O -2.30 1.30 -0.09; O 1.31 -2.14 -0.90; O -2.71 -1.74 0.29; Ga 2.21 1.98 1.68; O -2.12 0.80 2.66", "imaginary_wavenumber_cm⁻¹": 162}, "end": {"hydrogen_is": "H on metal", "hydrogen": [{"nearest_O_Å": 2.38, "its_metals": "Ga at 1.67 Å (4 O), In at 1.91 Å (5 O)", "Bader_charge_e": -0.46}]}, "end_over_the_start_eV": {"r²SCAN": 0.84, "HSE06": 0.94, "DD-PBE0": 0.95, "HISS": 1.1, "HSE06, relaxed": 0.93}, "barrier_eV": {"r²SCAN": 1.06, "HSE06": 1.08, "DD-PBE0": 1.08, "HISS": 1.16, "HSE06, relaxed": 1.07}, "barrier's_range_across_methods": {"eV": 0.11, "percent_of_their_mean": 10}, "zero-point_change_eV": 0.0, "rates": {"100 °C": {"prefactor_THz": 23.0, "log10_of_the_rate_per_second": {"r²SCAN": -0.9, "HSE06": -1.2, "DD-PBE0": -1.3, "HISS": -2.3, "HSE06, relaxed": -1.1}, "range_in_decades": 1.4, "H's_rate_over_D's": 1.0}, "250 °C": {"prefactor_THz": 28.0, "log10_of_the_rate_per_second": {"r²SCAN": 3.3, "HSE06": 3.0, "DD-PBE0": 3.0, "HISS": 2.3, "HSE06, relaxed": 3.2}, "range_in_decades": 1.0, "H's_rate_over_D's": 1.1}, "400 °C": {"prefactor_THz": 31.0, "log10_of_the_rate_per_second": {"r²SCAN": 5.6, "HSE06": 5.4, "DD-PBE0": 5.4, "HISS": 4.8, "HSE06, relaxed": 5.5}, "range_in_decades": 0.8, "H's_rate_over_D's": 1.1}}}, {"hop": "H moves among the metals", "saddles_on_the_way": 1, "H_moves_Å": [3.12], "film's_change": {"furthest_move": "O by 1.77 Å", "move_over_0.5_Å": "4 O and 1 Ga", "bonds_broken": "1 In–O and 1 Ga–O", "bonds_made": "1 Ga–O"}, "saddle": {"its_unstable_mode_moves_most": "H", "hydrogen": [{"nearest_O_Å": 2.234, "its_metals": "In at 1.78 Å (4 O)", "Bader_charge_e": -0.33}], "atoms_within_3.5_Å_of_the_moving_H_xyz": "H 0.00 0.00 0.00; In -0.31 0.19 -1.74; O 0.94 -0.65 1.92; O -1.39 1.83 -0.34; O 1.52 -0.96 -1.72; In -2.14 0.64 1.21; O -0.57 -2.58 -0.36; In 2.58 0.06 0.87; In 0.37 3.00 -0.10; O 1.71 2.10 1.35; In 0.56 -2.63 1.52; Ga 0.96 -2.73 -1.46; O -0.98 1.88 2.62; O -1.39 -1.19 -2.86; O -1.91 -0.72 2.77; O -3.37 -0.81 0.18", "imaginary_wavenumber_cm⁻¹": 342}, "end": {"hydrogen_is": "H on metal", "hydrogen": [{"nearest_O_Å": 2.412, "its_metals": "In at 1.89 Å (4 O), In at 2.12 Å (6 O), In at 2.18 Å (5 O)", "Bader_charge_e": -0.47}]}, "end_over_the_start_eV": {"r²SCAN": 1.01, "HSE06": 1.05, "DD-PBE0": 1.06, "HISS": 1.15, "HSE06, relaxed": 1.04}, "barrier_eV": {"r²SCAN": 1.49, "HSE06": 1.48, "DD-PBE0": 1.48, "HISS": 1.52, "HSE06, relaxed": 1.47}, "barrier's_range_across_methods": {"eV": 0.05, "percent_of_their_mean": 3}, "zero-point_change_eV": -0.01, "rates": {"100 °C": {"prefactor_THz": 22.0, "log10_of_the_rate_per_second": {"r²SCAN": -6.8, "HSE06": -6.6, "DD-PBE0": -6.6, "HISS": -7.2, "HSE06, relaxed": -6.6}, "range_in_decades": 0.6, "H's_rate_over_D's": 1.2}, "250 °C": {"prefactor_THz": 24.0, "log10_of_the_rate_per_second": {"r²SCAN": -0.9, "HSE06": -0.8, "DD-PBE0": -0.9, "HISS": -1.3, "HSE06, relaxed": -0.8}, "range_in_decades": 0.4, "H's_rate_over_D's": 1.2}, "400 °C": {"prefactor_THz": 26.0, "log10_of_the_rate_per_second": {"r²SCAN": 2.3, "HSE06": 2.4, "DD-PBE0": 2.3, "HISS": 2.0, "HSE06, relaxed": 2.4}, "range_in_decades": 0.3, "H's_rate_over_D's": 1.2}}}, {"hop": "H moves among the metals", "saddles_on_the_way": 1, "H_moves_Å": [3.53], "film's_change": {"furthest_move": "O by 1.84 Å", "move_over_0.5_Å": "3 O and 2 In", "bonds_broken": "2 In–O and 1 Zn–O", "bonds_made": "1 In–O, 1 Ga–O and 1 Zn–O"}, "saddle": {"its_unstable_mode_moves_most": "H", "hydrogen": [{"nearest_O_Å": 2.147, "its_metals": "In at 1.76 Å (4 O), In at 2.45 Å (5 O)", "Bader_charge_e": -0.35}], "atoms_within_3.5_Å_of_the_moving_H_xyz": "H 0.00 0.00 0.00; In 0.14 0.10 -1.75; O 1.10 -0.09 1.84; In -0.64 1.06 2.11; O -2.01 -0.31 -1.64; O 0.85 2.45 0.89; O 1.93 -1.12 -2.03; O 0.33 2.11 -2.13; Zn 2.50 1.10 1.34; Ga -1.92 -2.10 -1.23; O -1.73 -2.61 0.52; In 2.58 -1.90 -0.18; Ga 0.30 3.23 -0.69", "imaginary_wavenumber_cm⁻¹": 183}, "end": {"hydrogen_is": "H on metal", "hydrogen": [{"nearest_O_Å": 2.344, "its_metals": "In at 1.79 Å (4 O), In at 2.17 Å (4 O)", "Bader_charge_e": -0.39}]}, "end_over_the_start_eV": {"r²SCAN": 1.38, "HSE06": 1.41, "DD-PBE0": 1.42, "HISS": 1.53, "HSE06, relaxed": 1.41}, "barrier_eV": {"r²SCAN": 1.92, "HSE06": 1.87, "DD-PBE0": 1.88, "HISS": 1.93, "HSE06, relaxed": 1.88}, "barrier's_range_across_methods": {"eV": 0.05, "percent_of_their_mean": 3}, "zero-point_change_eV": 0.0, "rates": {"100 °C": {"prefactor_THz": 46.0, "log10_of_the_rate_per_second": {"r²SCAN": -12.3, "HSE06": -11.6, "DD-PBE0": -11.7, "HISS": -12.4, "HSE06, relaxed": -11.7}, "range_in_decades": 0.7, "H's_rate_over_D's": 1.1}, "250 °C": {"prefactor_THz": 56.0, "log10_of_the_rate_per_second": {"r²SCAN": -4.8, "HSE06": -4.3, "DD-PBE0": -4.3, "HISS": -4.8, "HSE06, relaxed": -4.3}, "range_in_decades": 0.5, "H's_rate_over_D's": 1.1}, "400 °C": {"prefactor_THz": 62.0, "log10_of_the_rate_per_second": {"r²SCAN": -0.6, "HSE06": -0.2, "DD-PBE0": -0.3, "HISS": -0.6, "HSE06, relaxed": -0.3}, "range_in_decades": 0.4, "H's_rate_over_D's": 1.1}}}]}], "note_on_the_runs": "A run of rough relaxations has up to four, with the time of all and the steps of the longest.", "run_times": ["rough r²SCAN relaxations of a search, in our DFT code, 9 runs (174 atoms): 297 to 503 s each on 8 vCPUs (AMD EPYC).", "rough r²SCAN bands, with their saddles and descents, in our DFT code, 10 runs (174 atoms): 175 to 2,423 s each on 8 vCPUs (AMD EPYC).", "r²SCAN saddle search and single point, in our DFT code, 4 runs (174 atoms): 281 to 370 s each on 8 vCPUs (AMD EPYC).", "single points in HSE06, DD-PBE0, HISS, with the search for lower states, in our DFT code, 6 runs (174 atoms): 40 to 50 s each on one H200.", "HSE06 saddle search and single point, in our DFT code, 3 runs (174 atoms): 33 to 40 s each on one H200.", "r²SCAN relaxation and single point, in our DFT code, 3 runs (174 atoms): 230 to 341 s each on 8 vCPUs (AMD EPYC).", "HSE06 relaxation and single point, in our DFT code, 3 runs (174 atoms): 25 to 32 s each on one H200.", "the whole cell's rough r²SCAN force constants, by finite differences, in our DFT code, 4 runs (174 atoms): 201 to 247 s each on one H200."]}